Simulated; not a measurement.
{"series": "Paramagnetic pairs with Cl on a site of O in β-Ga₂O₃, at the charge +1", "what_changes": "its partner (a small v is a vacancy)", "about": "These values are gathered from the members' own records, and the series may have further members that aren't given here. A pair of members is compared in the methods that have both. The methods disagree on it if two put it in opposite orders, each by more than any stated margin, and it's otherwise too close to tell if one is within that margin. Signs are counted likewise. A percentage is null where the mean size is within the margin. Agreement between methods doesn't show that they're right.", "quantities": [{"quantity": "the principal hyperfine coupling of ⁶⁹Ga, for the shell and along the axis where it's largest in HSE06, in MHz", "methods_and_checks": ["These are calculated by DFT in VASP, in HSE06, a dielectric-dependent PBE0, r²SCAN and PBEsol, all at HSE06's static structure, with no spin–orbit coupling. Even in the hybrids, a small isotropic part can be off by tens of per cent or more for that reason, as each record's tests on radicals show. Each cell has one k-point. For the same spin density a coupling goes as 1/S. Against measured couplings, HSE06's median error in size was 7% for nuclei other than transition-metal guests' own, which passed our check, and 39% for those, which missed it: d³ and d⁵ ions were too small, and the d⁷ and d⁸ ions of Co, Ni and Cu too large."], "members": [{"member": "Be_Ga, S = 1/2", "note": "on site 1 of Ga's 2 kinds (4 O at a mean 1.84 Å in the crystal) and site 1 of O's 3 kinds (3 Ga at a mean 1.91 Å in the crystal)", "HSE06": -59.8, "DD-PBE0": -59.8, "r²SCAN": -62.6, "PBEsol": -51.6}, {"member": "Ca_Ga, S = 1/2", "note": "on site 1 of O's 3 kinds (3 Ga at a mean 1.91 Å in the crystal) and site 2 of Ga's 2 kinds (6 O at a mean 2.00 Å in the crystal)", "HSE06": -83.8, "DD-PBE0": -83.3, "r²SCAN": -85.0, "PBEsol": -64.8}, {"member": "Fe_Ga, S = 5/2", "note": "on site 1 of O's 3 kinds (3 Ga at a mean 1.91 Å in the crystal) and site 2 of Ga's 2 kinds (6 O at a mean 2.00 Å in the crystal)", "HSE06": 8.01, "DD-PBE0": 7.87, "r²SCAN": 10.0, "PBEsol": 13.4}, {"member": "Li_Ga, S = 1", "note": "on site 1 of Ga's 2 kinds (4 O at a mean 1.84 Å in the crystal) and site 1 of O's 3 kinds (3 Ga at a mean 1.91 Å in the crystal)", "HSE06": -37.3, "DD-PBE0": -37.2, "r²SCAN": -38.4, "PBEsol": -33.6}, {"member": "Mg_Ga, S = 1/2", "note": "on site 1 of O's 3 kinds (3 Ga at a mean 1.91 Å in the crystal) and site 2 of Ga's 2 kinds (6 O at a mean 2.00 Å in the crystal)", "HSE06": -82.5, "DD-PBE0": -82.0, "r²SCAN": -82.7, "PBEsol": -63.5}, {"member": "N_O, S = 1/2", "note": "on site 1 of O's 3 kinds (3 Ga at a mean 1.91 Å in the crystal) and site 3 of O's 3 kinds (3 Ga at a mean 1.87 Å in the crystal)", "HSE06": -130.0, "DD-PBE0": -131.0, "r²SCAN": -136.0, "PBEsol": -119.0}, {"member": "Zn_Ga, S = 1/2", "note": "on site 1 of Ga's 2 kinds (4 O at a mean 1.84 Å in the crystal) and site 1 of O's 3 kinds (3 Ga at a mean 1.91 Å in the crystal)", "HSE06": -58.6, "DD-PBE0": -58.7, "r²SCAN": -60.8, "PBEsol": -48.2}], "agreement": {"margin": 1.0, "all methods": {"on_each_member's_sign": {"agree": 7, "disagree": 0}, "on_each_pair's_order": {"agree": 21, "disagree": 0}}, "DD-PBE0 against HSE06": {"on_each_member's_sign": {"agree": 7, "disagree": 0}, "on_each_pair's_order": {"agree": 21, "disagree": 0}, "mean_difference": -0.02, "mean_absolute_difference_as_percent_of_the_mean_size": 0.5, "mean_absolute_difference_in_changes_between_members_as_percent_of_their_mean_size": 1.1}, "r²SCAN against HSE06": {"on_each_member's_sign": {"agree": 7, "disagree": 0}, "on_each_pair's_order": {"agree": 21, "disagree": 0}, "mean_difference": -1.64, "mean_absolute_difference_as_percent_of_the_mean_size": 3.4, "mean_absolute_difference_in_changes_between_members_as_percent_of_their_mean_size": 5.7}, "PBEsol against HSE06": {"on_each_member's_sign": {"agree": 7, "disagree": 0}, "on_each_pair's_order": {"agree": 21, "disagree": 0}, "mean_difference": 11.0, "mean_absolute_difference_as_percent_of_the_mean_size": 16.7, "mean_absolute_difference_in_changes_between_members_as_percent_of_their_mean_size": 14.3}}}, {"quantity": "the principal hyperfine coupling of ¹⁷O, for the shell and along the axis where it's largest in HSE06, in MHz", "methods_and_checks": ["These are calculated by DFT in VASP, in HSE06, a dielectric-dependent PBE0, r²SCAN and PBEsol, all at HSE06's static structure, with no spin–orbit coupling. Even in the hybrids, a small isotropic part can be off by tens of per cent or more for that reason, as each record's tests on radicals show. Each cell has one k-point. For the same spin density a coupling goes as 1/S. Against measured couplings, HSE06's median error in size was 7% for nuclei other than transition-metal guests' own, which passed our check, and 39% for those, which missed it: d³ and d⁵ ions were too small, and the d⁷ and d⁸ ions of Co, Ni and Cu too large."], "members": [{"member": "Be_Ga, S = 1/2", "note": "on site 1 of Ga's 2 kinds (4 O at a mean 1.84 Å in the crystal) and site 1 of O's 3 kinds (3 Ga at a mean 1.91 Å in the crystal)", "HSE06": -275.0, "DD-PBE0": -279.0, "r²SCAN": -277.0, "PBEsol": -190.0}, {"member": "Ca_Ga, S = 1/2", "note": "on site 1 of O's 3 kinds (3 Ga at a mean 1.91 Å in the crystal) and site 2 of Ga's 2 kinds (6 O at a mean 2.00 Å in the crystal)", "HSE06": -309.0, "DD-PBE0": -314.0, "r²SCAN": -312.0, "PBEsol": -181.0}, {"member": "Fe_Ga, S = 5/2", "note": "on site 1 of O's 3 kinds (3 Ga at a mean 1.91 Å in the crystal) and site 2 of Ga's 2 kinds (6 O at a mean 2.00 Å in the crystal)", "HSE06": -20.2, "DD-PBE0": -20.2, "r²SCAN": -22.4, "PBEsol": -19.3}, {"member": "Li_Ga, S = 1", "note": "on site 1 of Ga's 2 kinds (4 O at a mean 1.84 Å in the crystal) and site 1 of O's 3 kinds (3 Ga at a mean 1.91 Å in the crystal)", "HSE06": -152.0, "DD-PBE0": -154.0, "r²SCAN": -161.0, "PBEsol": -109.0}, {"member": "Mg_Ga, S = 1/2", "note": "on site 1 of O's 3 kinds (3 Ga at a mean 1.91 Å in the crystal) and site 2 of Ga's 2 kinds (6 O at a mean 2.00 Å in the crystal)", "HSE06": -311.0, "DD-PBE0": -315.0, "r²SCAN": -309.0, "PBEsol": -177.0}, {"member": "N_O, S = 1/2", "note": "on site 1 of O's 3 kinds (3 Ga at a mean 1.91 Å in the crystal) and site 3 of O's 3 kinds (3 Ga at a mean 1.87 Å in the crystal)", "HSE06": -41.1, "DD-PBE0": -40.8, "r²SCAN": -47.5, "PBEsol": -48.4}, {"member": "Zn_Ga, S = 1/2", "note": "on site 1 of Ga's 2 kinds (4 O at a mean 1.84 Å in the crystal) and site 1 of O's 3 kinds (3 Ga at a mean 1.91 Å in the crystal)", "HSE06": -275.0, "DD-PBE0": -280.0, "r²SCAN": -274.0, "PBEsol": -185.0}], "agreement": {"margin": 1.0, "all methods": {"on_each_member's_sign": {"agree": 7, "disagree": 0}, "on_each_pair's_order": {"agree": 15, "disagree": 5, "too_close_to_tell": 1}}, "DD-PBE0 against HSE06": {"on_each_member's_sign": {"agree": 7, "disagree": 0}, "on_each_pair's_order": {"agree": 19, "disagree": 0, "too_close_to_tell": 2}, "mean_difference": -2.81, "mean_absolute_difference_as_percent_of_the_mean_size": 1.5, "mean_absolute_difference_in_changes_between_members_as_percent_of_their_mean_size": 1.8}, "r²SCAN against HSE06": {"on_each_member's_sign": {"agree": 7, "disagree": 0}, "on_each_pair's_order": {"agree": 19, "disagree": 1, "too_close_to_tell": 1}, "mean_difference": -2.8, "mean_absolute_difference_as_percent_of_the_mean_size": 1.9, "mean_absolute_difference_in_changes_between_members_as_percent_of_their_mean_size": 3.2}, "PBEsol against HSE06": {"on_each_member's_sign": {"agree": 7, "disagree": 0}, "on_each_pair's_order": {"agree": 15, "disagree": 5, "too_close_to_tell": 1}, "mean_difference": 67.7, "mean_absolute_difference_as_percent_of_the_mean_size": 35.3, "mean_absolute_difference_in_changes_between_members_as_percent_of_their_mean_size": 47.4}}}]}